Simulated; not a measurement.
{"material": "P-4m2 AlGaAs₂(100) [zincblende (110)] on Fm-3m CeO₂(110)", "family": "junctions of semiconductors and insulators", "design": {"substrate": "CeO2", "film": "AlGaAs2", "fit": 1}, "method": "One abrupt interface between two stoichiometric slabs in vacuum, at 0 K, with the film strained to the substrate. Indices are on the axes of each space group's standard setting. Each crystal was relaxed beforehand in r²SCAN+rVV10 in VASP. The learned potential PET-MAD ranked its faces and endings, and with D3 chose the arrangement, and but for magnetic metals and some other magnets set the film's thinning and inner displacements and each slab's far face, which DFT holds as they are. r²SCAN+rVV10 in our DFT code (PAW, 480 eV, dipole correction) relaxed up to 6 Å on each side of the interface, and the same atoms of each slab alone, for up to three pairs of endings. The values are those of the pair with the highest work of separation less the cost of its two cuts, which is the potential's less what the bare slabs gain in DFT. Band edges are those of the unstrained bulk crystals in HSE06, plus any spin–orbit shift from r²SCAN in VASP, lined up by the atoms' potentials in each slab's middle, and followed to the interface along any field there.", "check_against_measurements": {"summary": "The valence offsets were compared with published measurements on 103 pairs, whatever face was measured, and the conduction offsets on 40, many of them derived from measured gaps. They were 0.91 and 0.93 eV off (root mean square). Half of the valence offsets were within 0.38 eV, but 19 missed by over 1 eV, and the worst by 3.9 eV. Sorted afterwards, those with a face that is said to be made neutral by a partly filled plane, or with a warning of a field, did no better than predicting no change, and those with a gap of over 6 eV were about 1.2 eV off. The work and the dipole are unchecked. About a fifth of the library was added after this comparison: most of its magnets, ordered alloys and semimetals, every crystal of over 24 atoms, and those with Pr, Nd or a noble gas.", "properties": {"valence offset": {"bar": "missed, with a mean error in a change of 0.92 eV, against a bar of 0.35 and 1.76 for predicting no change", "least_change_taken_as_resolved": "0.95 eV"}, "conduction offset": {"bar": "missed, with a mean error in a change of 0.70 eV, against a bar of 0.35 and 1.42 for predicting no change", "least_change_taken_as_resolved": "0.95 eV"}}}, "warnings": ["Under this face, AlGaAs₂'s ordered cell has planes with unlike shares of Ga and Al, where a random alloy's are alike. So its bare levels and the values belong to this ordering and ending, and needn't be the alloy's.", "AlGaAs₂ is a small ordered cell, which stands for a crystal whose mixed atoms are usually disordered. Its gap and band edges may differ from a random one's by a few tenths of an eV.", "Nothing tests how far the two crystals would react in time, or whether this interface could be grown. Other faces, endings or oxygen contents can give very different values."], "substrate": {"formula": "CeO2", "space_group": "Fm-3m", "lattice_lengths_A": [5.422, 5.422, 5.422], "face": "(110)", "cells_in_the_ending": 1, "outer_planes_before_relaxing": "CeO₂, CeO₂ at 1.9 Å", "on_the_relaxed_bare_face": "each element's outermost atom lies at a depth of 0.0 Å for O and 0.1 Å for Ce", "hse06_gap_eV": 3.48, "r2scan_rvv10_gap_without_spin_orbit_coupling_eV": 2.23, "spin_orbit_coupling_included": true, "bare_ionisation_energy_eV": 6.05, "bare_electron_affinity_eV": 2.57}, "film": {"formula": "AlGaAs2", "space_group": "P-4m2", "lattice_lengths_A": [3.996, 3.996, 5.672], "face": "(100)", "cells_in_the_ending": 1, "outer_planes_before_relaxing": "AlAs, GaAs at 2.0 Å", "on_the_relaxed_bare_face": "each element's outermost atom lies at a depth of 0.0 Å for As, 0.7 Å for Al and 2.2 Å for Ga", "note": "The lattice lengths are the unstrained crystal's, and the bare levels the strained film's.", "hse06_gap_eV": 1.75, "r2scan_rvv10_gap_without_spin_orbit_coupling_eV": 1.46, "spin_orbit_coupling_included": true, "bare_ionisation_energy_eV": 5.25, "bare_electron_affinity_eV": 3.5}, "fit": "1 cell of AlGaAs₂(100) on 1 of CeO₂(110), with [010] along [1-10], in 20.8 Å² and 54 atoms; the film is strained by −4.0% and −4.4% in the plane and +2.9% along its normal", "values": {"valence_offset_eV": 2.56, "conduction_offset_eV": 0.83, "work_of_separation_J_per_m2": 1.94, "shortest_distance_across_A": 1.77, "interface_dipole_eV": 1.76, "alignment": "staggered (type II), with the lower conduction edge in CeO₂ and the higher valence edge in AlGaAs₂"}, "standard_errors": {}, "definitions": {"valence_offset_eV": "The film's valence edge less the substrate's.", "conduction_offset_eV": "The film's conduction edge less the substrate's.", "work_of_separation_J_per_m2": "The energy to part the interface into two relaxed slabs, with the film still strained.", "shortest_distance_across_A": "The shortest distance between an atom of the substrate and one of the film.", "interface_dipole_eV": "How far joining raises the film's levels against the substrate's, from where a common vacuum level puts them."}, "search": ["the learned potential PET-MAD, with D3's dispersion, relaxed 32 placings of 2 pairs of endings, and has a work of separation of 2.18 J/m² for this one", "CeO₂ ends, before relaxing and in one cell of its face, in CeO₂, CeO₂ at 1.9 Å", "AlGaAs₂ ends, before relaxing and in one cell of its face, in AlAs, GaAs at 2.0 Å", "AlGaAs₂'s indices are on its ordered cell's axes, and its (100) is the (110) face of its parent zincblende"], "other_endings": ["in the same DFT with AlGaAs₂ ending in GaAs, AlAs at 2.0 Å, which ranks 0.68 J/m² behind: valence offset +2.55 eV, conduction offset +0.82 eV, dipole +1.88 eV and work of separation 1.26 J/m², with a bare ionisation energy of 5.38 eV for AlGaAs₂ and Ga–O nearest across (its joined cell's furthest atom, of O, moved 0.58 Å)"], "bonding": "shortest distance across 1.77 Å (Al–O, the film's atom first); contacts within 1.17 times their covalent radii and 0.7 Å of both atoms' shortest: Al–O 4.8 per nm² at 1.77 Å, As–Ce 4.8 per nm² at 2.96 Å", "structure": {"cell_A": [[3.834, 0.0, 0.0], [0.0, 5.422, 0.0], [0.0, 0.0, 56.0]], "symbols": "Ce O O Ce O O Ce O O Ce O O Ce O O Ce O O Ce O O Ce O O Ce O O Ce O O Ga As Al As Ga As Al As Ga As Al As Ga As Al As Ga As Al As Ga As Al As", "substrate_atoms": 30, "positions_from_the_learned_potential_A": [[1.92, 2.71, 6.96], [3.83, 3.99, 6.83], [0.0, 1.42, 6.83], [0.0, 5.42, 8.59], [1.92, 1.36, 8.7], [1.92, 4.06, 8.71], [1.92, 2.71, 10.67], [3.83, 4.06, 10.62], [0.0, 1.35, 10.62], [3.83, 0.0, 12.53], [1.92, 1.36, 12.53], [1.92, 4.07, 12.53], [1.92, 2.71, 14.45], [3.83, 4.07, 14.45], [0.0, 1.36, 14.45], [0.0, 0.0, 16.36], [1.92, 1.36, 16.36], [1.92, 4.07, 16.36], [1.92, 2.71, 18.28], [0.0, 4.07, 18.28], [3.83, 1.36, 18.28], [3.83, 5.42, 20.16], [1.92, 1.35, 20.24], [1.92, 4.06, 20.19], [1.92, 2.74, 22.11], [0.0, 4.02, 22.04], [0.0, 1.31, 22.3], [3.83, 5.3, 23.99], [1.92, 1.19, 24.68], [1.92, 4.1, 23.81], [3.83, 5.21, 48.42], [1.92, 0.97, 49.17], [1.92, 2.05, 46.96], [0.0, 3.47, 46.78], [0.0, 4.8, 44.74], [1.92, 0.81, 44.81], [1.92, 2.06, 42.73], [0.0, 3.47, 42.73], [3.83, 4.78, 40.67], [1.92, 0.78, 40.67], [1.92, 2.06, 38.62], [0.0, 3.47, 38.62], [3.83, 4.78, 36.56], [1.92, 0.78, 36.56], [1.92, 2.06, 34.51], [0.0, 3.47, 34.51], [3.83, 4.78, 32.45], [1.92, 0.78, 32.45], [1.92, 2.04, 30.35], [0.0, 3.46, 30.44], [0.0, 4.78, 28.4], [1.92, 0.79, 28.29], [1.92, 2.13, 26.16], [0.0, 3.52, 26.38]], "relaxed_positions_A": [[1.92, 2.71, 6.96], [3.83, 3.99, 6.83], [0.0, 1.42, 6.83], [0.0, 5.42, 8.59], [1.92, 1.36, 8.7], [1.92, 4.06, 8.71], [1.92, 2.71, 10.67], [3.83, 4.06, 10.62], [0.0, 1.35, 10.62], [3.83, 0.0, 12.53], [1.92, 1.36, 12.53], [1.92, 4.07, 12.53], [1.92, 2.71, 14.45], [3.83, 4.07, 14.45], [0.0, 1.36, 14.45], [0.0, 0.0, 16.36], [1.92, 1.36, 16.36], [1.92, 4.07, 16.36], [1.92, 2.71, 18.28], [0.0, 4.07, 18.28], [3.83, 1.36, 18.28], [3.83, 5.41, 20.18], [1.92, 1.36, 20.24], [1.92, 4.07, 20.19], [1.92, 2.73, 22.11], [0.0, 4.01, 22.03], [0.0, 1.31, 22.27], [3.83, 5.3, 23.99], [1.92, 1.21, 24.62], [1.92, 4.1, 23.81], [3.83, 5.24, 48.43], [1.92, 1.0, 49.17], [1.92, 2.08, 46.96], [0.01, 3.5, 46.78], [0.0, 4.83, 44.75], [1.92, 0.84, 44.82], [1.92, 2.09, 42.73], [0.0, 3.5, 42.73], [3.83, 4.81, 40.68], [1.92, 0.81, 40.68], [1.92, 2.09, 38.62], [0.0, 3.5, 38.62], [3.83, 4.81, 36.57], [1.92, 0.81, 36.57], [1.92, 2.09, 34.51], [0.0, 3.5, 34.51], [3.83, 4.81, 32.46], [1.92, 0.81, 32.46], [1.92, 2.06, 30.35], [0.0, 3.49, 30.44], [0.0, 4.8, 28.4], [1.92, 0.82, 28.26], [1.92, 2.14, 26.13], [0.0, 3.53, 26.37]], "largest_force_eV_per_A": 0.013}, "run_times": ["structure search with the learned potential PET-MAD and D3 (54 atoms): 143 s on 16 vCPUs (AMD EPYC).", "r²SCAN+rVV10 potentials and edges of a bulk crystal in our DFT code (3 atoms): 14 s on 16 vCPUs (AMD EPYC).", "HSE06 band edges of a bulk crystal in our DFT code (3 atoms): 74 s on 16 vCPUs (AMD EPYC).", "r²SCAN+rVV10 potentials and edges of a bulk crystal in our DFT code (4 atoms): 7 s on 16 vCPUs (Intel Xeon).", "HSE06 band edges of a bulk crystal in our DFT code (4 atoms): 9 s on 16 vCPUs (AMD EPYC).", "r²SCAN+rVV10 relaxation of a slab in our DFT code, 3 runs (30 to 54 atoms): 211 to 914 s each on 16 vCPUs (AMD EPYC).", "r²SCAN+rVV10 single point of a slab in our DFT code, 3 runs (30 to 54 atoms): 49 to 559 s each on 16 vCPUs (AMD EPYC).", "r²SCAN+rVV10 relaxation of a slab in our DFT code, 2 runs (24 atoms): 40 to 42 s each on 16 vCPUs (AMD EPYC).", "r²SCAN+rVV10 single point of a slab in our DFT code, 2 runs (24 atoms): 12 to 24 s each on 16 vCPUs (AMD EPYC, Intel Xeon)."]}